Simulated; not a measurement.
{"series": "Ta clusters on Ru(0001), with a full layer of H in fcc hollows", "what_changes": "the number of atoms", "about": "These values are gathered from the members' own records, and the series may have further members that aren't given here. A pair of members is compared in the methods that have both. The methods disagree on it if two put it in opposite orders, each by more than any stated margin, and it's otherwise too close to tell if one is within that margin. Signs are counted likewise. A percentage is null where the mean size is within the margin. Agreement between methods doesn't show that they're right.", "quantities": [{"quantity": "energy per atom over the bulk metal, in eV", "methods_and_checks": ["Slab DFT in our DFT code, on the lowest flat and heaped clusters that a search with learned potentials and DFT found. Each semilocal method relaxed those, and any hybrid's or VASP's values are single points. A positive binding is a gain. One that breaks or much stretches a bond of the slab counts as reacted, and is used only where no other was found, or where most clusters react. A cluster is heaped if an atom sits on top of others, or stands over 1.2 Å above one and clearly further from the slab, so an upright one counts. Any other is called flat, and can be tilted, puckered or even three-dimensional. Either may be a saddle. This method missed our own marks against measurements. In r²SCAN+rVV10, dimers' binding on metals had a median error of 47% (0.09 eV; always guessing the measured median gives 34%), too strong in 6 of 14, with the right sign in 10 of 11 changes over 0.1 eV. Lone atoms' binding, nearly all on metals, had a median error of 26% (0.53 eV; always guessing the measured median gives 15%), too strong in 21 of 26, with the right sign in 48 of 62 changes over 0.1 eV. Whether the flat cluster of six is the lower gave the observed wetting in 50 of 59 pairs, and wrongly said 'wets' in 9 and 'does not wet' in 0, while guessing that metals alone are wetted gets 50. No nitride, silica or passivated face was among these. The search can miss a form's lowest cluster, and the slab, its mesh or a sheet's cell can be too small. A search of twice the effort from another seed, on 25 random pairs whose surface mostly stays intact, ended over 0.1 eV lower for 8 of 129 structures and as much higher for 1 (by at most 1.2 eV, or 11% of that one's binding against free atoms). It found 6 forms that the first hadn't, and missed 3. With a denser mesh (and a metal one layer thicker) or a wider sheet, the binding per atom of 12 clusters of four against free atoms moved by at most 0.09 eV (2%). Heaped less flat moved by at most 0.11 eV (10% of its mean size), but for one case whose new search missed the lowest heap, by 2.0 eV."], "members": [{"member": "2 atoms", "note": "The surface reacts, and a lower structure may well have been missed.", "r²SCAN+rVV10": 0.96, "RPBE": 0.93, "PBEsol": 1.16}, {"member": "3 atoms", "note": "The surface reacts, and a lower structure may well have been missed.", "r²SCAN+rVV10": 0.52, "RPBE": 0.51, "PBEsol": 0.69}], "agreement": {"margin": 0.04, "all methods": {"on_each_member's_sign": {"agree": 2, "disagree": 0}, "on_each_pair's_order": {"agree": 1, "disagree": 0}}, "RPBE against r²SCAN+rVV10": {"on_each_member's_sign": {"agree": 2, "disagree": 0}, "on_each_pair's_order": {"agree": 1, "disagree": 0}, "mean_difference": -0.02, "mean_absolute_difference_as_percent_of_the_mean_size": 2.7, "mean_absolute_difference_in_changes_between_members_as_percent_of_their_mean_size": 4.5}, "PBEsol against r²SCAN+rVV10": {"on_each_member's_sign": {"agree": 2, "disagree": 0}, "on_each_pair's_order": {"agree": 1, "disagree": 0}, "mean_difference": 0.185, "mean_absolute_difference_as_percent_of_the_mean_size": 25.0, "mean_absolute_difference_in_changes_between_members_as_percent_of_their_mean_size": 6.8}}}]}